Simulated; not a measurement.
{"formula": "KH3Cl4", "space_group": "R-3c", "property": "elastic stiffness", "method": {"name": "r²SCAN, from the stresses under strains of about 1% with the atoms relaxed, at 0 K", "program": "dft", "known_error": "In our tests of r²SCAN on semiconductors and insulators without moments, the bulk modulus was typically 6% from the measured one (167 crystals), and the shear modulus 4%, mostly too high (57)."}, "notes": ["The constants are the independent ones, in Voigt's notation, with x along a and y in the plane of a and b.", "The first three moduli are a polycrystal's, as Hill's means of Reuss's and Voigt's bounds, and they give the sound speeds and the Debye temperature. The hydrostatic bulk modulus is a single crystal's, in the limit of zero pressure. The minimum conductivity is Cahill's estimate of what vibrations alone would carry in the same solid fully disordered, at high temperature, and isn't the crystal's.", "An elastically stable crystal can still have unstable vibrations.", "The remaining notes are on the crystal's structure and ground state.", "The gap of a halide in r²SCAN is typically 25 to 35% too narrow, by our tests."], "structure": {"cell": {"a": 9.597, "c": 12.838}, "sites": [["K", "6b", 0, 0, 0], ["H", "18e", 0.2056, 0, 0.25], ["Cl", "6a", 0, 0, 0.25], ["Cl", "18e", 0.3453, 0, 0.25]], "relaxed_in": "r²SCAN", "starting_structure": "a guess, made by putting other elements into another crystal's structure, and relaxing or resizing it with learned potentials"}, "values": {"bulk_modulus_GPa": 12.1, "shear_modulus_GPa": 5.8, "young_modulus_GPa": 15.1, "poisson_ratio": 0.29, "elastically_stable": true, "elastic_constants_GPa": {"C11": 22.4, "C12": 8.7, "C13": 7.3, "C33": 18.0, "C44": 4.8, "C14": -0.6}, "density_g_per_cm3": 1.79, "hydrostatic_bulk_modulus_GPa": 12.0, "bulk_modulus_bounds_GPa": [12.0, 12.2], "shear_modulus_bounds_GPa": [5.7, 5.9], "universal_anisotropy_index": 0.2, "bulk_over_shear_modulus": 2.07, "young_moduli_along_x_y_z_GPa": [17.6, 17.6, 14.6], "linear_compressibilities_along_x_y_z_per_TPa": [23.6, 23.6, 36.4], "longitudinal_sound_speed_km_per_s": 3.33, "transverse_sound_speed_km_per_s": 1.8, "mean_sound_speed_km_per_s": 2.01, "debye_temperature_K": 216, "minimum_lattice_thermal_conductivity_W_per_m_K": 0.5}, "ground_state": {"method": "r²SCAN", "program": "dft", "energy_above_hull_meV_per_atom": 0, "magnetic_order": "none"}, "notes_on_the_results": {"notes": ["The remaining notes are on the crystal's structure and ground state.", "The crystal's relaxation began in space group R3c with 16 atoms in the primitive cell, and ended within 0.03 Å of the higher symmetry of space group R-3c."]}, "run_times": {"this_property": ["r²SCAN relaxation in a fixed cell for the elastic constants, 5 runs (16 atoms, 54 k-points): from 7 s (1 step) to 20 s (5 steps) on 16 vCPUs (Intel Xeon), summing to 71 s."]}}